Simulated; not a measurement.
{"formula": "FrNa2BS3", "space_group": "Pmmn", "property": "Bader charges", "method": {"name": "r²SCAN+rVV10, with Bader's analysis of the density", "program": "our DFT code", "known_error": "In our tests on over 100 crystals, our DFT code's and VASP's mean charges of an element differed by 0.01 e in the median, and by about 0.3 e at most, in perchlorates, where our DFT code's match a calculation with all the electrons."}, "notes": ["A Bader charge is not an oxidation state: in a salt it's usually smaller, and in an alloy it also counts how the atoms share the space.", "Our own script averages the atoms' charges, and gives any maximum of the density on a bond between two like atoms of a non-metal or metalloid to those atoms.", "The values leave out spin–orbit coupling.", "The remaining notes are on the crystal's structure and ground state.", "Nearly all the compounds of Fr from which the hull is built are copies of like elements' compounds, so a missing competing phase is likelier than usual.", "The gap in r²SCAN+rVV10 is typically 20 to 30% too narrow, by our tests."], "values": {"mean_charges_e": {"Fr": 0.81, "Na": 0.85, "B": 1.73, "S": -1.42}, "mean_basin_volumes_Å3": {"Fr": 42.3, "Na": 9.6, "B": 4.4, "S": 35.9}}, "structure": {"origin_choice": 2, "cell": {"a": 7.063, "b": 7.301, "c": 6.733}, "sites": [["Fr", "2a", 0.25, 0.25, 0.1187], ["Na", "4e", 0.25, 0.5256, 0.6291], ["B", "2b", 0.25, 0.75, 0.2264], ["S", "2b", 0.25, 0.75, 0.9575], ["S", "4f", 0.5279, 0.25, 0.6314]], "relaxed_in": "r²SCAN+rVV10", "starting_structure": "a guess, made by putting other elements into another crystal's structure, with its cell estimated from like compounds, by learned potentials and a fit to DFT's volumes"}, "ground_state": {"method": "r²SCAN+rVV10", "program": "our DFT code", "energy_above_hull_meV_per_atom": 0, "magnetic_order": "none"}, "run_times": {"this_property": ["Our DFT code, r²SCAN+rVV10 single point with Bader charges (14 atoms, 120 k-points): 56 s on 4 vCPUs (Intel Xeon)."]}}